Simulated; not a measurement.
{"property": "segregation of a dopant, solute or vacancy to a planar fault", "host": "ZnO", "host_structure": "wurtzite", "fault": "inversion domain boundary of the type IDB* on (1 0 -1 0)", "guest": "Hg on a site of Zn, neutral", "series": ["Guests on sites of Zn at the inversion domain boundary of the type IDB* on (1 0 -1 0) in wurtzite ZnO"], "definition": "A segregation energy is that of the cell with the guest at a site, less that with it at the reference, 7.5 Å from the fault's middle. A negative one means that the fault binds the guest. The two elements change places across the boundary, and one side is shifted by c/2, so that as built no like atoms bond. The record is for this charge alone, which needn't be the stable one.", "method": "r²SCAN, with plane waves and PAW, in a fixed periodic cell of 288 sites, in which the faults lie 17 Å apart and the guest 9.7 Å from its images. The learned potential PET-MAD, which knows no charge, relaxed 24 starts, with the guest or its neighbours pushed off each site. r²SCAN relaxed every atom, from each ideal site, shaken and without symmetry. The plane waves faded out smoothly about a cutoff of 540 eV, with Gaussian smearing of 0.01 eV, and energies are taken to zero width. The k-mesh was 2×2×1, shifted off Γ. The DFT code's search for lower electronic states ran on each final structure, and included magnetic ones. HSE06 and PBEsol repeated the main sites as single points on r²SCAN's structures, at 510 and 510 eV. The structures were scaled by 0.999 for PBEsol, which brings the pure host to that functional's own volume. There is no spin–orbit coupling, and no vibration or temperature. Neighbours are listed out to 2.40 Å, or to 1.22 times the nearest one's distance if that is more.", "known_errors": "No segregation energy has been checked against a measurement. Wider or longer cells moved ten guests' energies by 0.003 eV (3%) on average, and at most by 0.019. A search with about three times the starts, and harder shakes, changed one of 32 cases drawn at random by over 0.01 eV: an interstitial H, by 0.08. None of those guests had a lone pair.", "segregation_energy_on_the_site_nearest_the_fault's_middle_eV": {"r2SCAN": -0.089, "HSE06": -0.067, "PBEsol": -0.085}, "agreement": "The methods agree on the sign. They span 0.022, or 27% of their mean size.", "sites": [{"height_ang": -0.99, "segregation_energy_eV": {"r2SCAN": -0.089, "HSE06": -0.067, "PBEsol": -0.085}, "r2SCAN": {"without_the_guest": {"neighbours_ang": "2 O at 1.951, 1 O at 1.969, 1 O at 2.029", "bader_charge_e": 1.29}, "neighbours_ang": "1 O at 2.174, 2 O at 2.198, 1 O at 2.432", "move_off_the_site_ang": 0.21, "bader_charge_e": 0.93, "gap_on_a_mesh_that_misses_the_band_edges_eV": 2.01}}, {"height_ang": -1.89, "segregation_energy_eV": {"r2SCAN": 0.091, "HSE06": 0.09, "PBEsol": 0.087}, "r2SCAN": {"without_the_guest": {"neighbours_ang": "2 O at 1.952, 2 O at 1.980", "bader_charge_e": 1.3}, "neighbours_ang": "2 O at 2.195, 1 O at 2.244, 1 O at 2.253", "move_off_the_site_ang": 0.03, "bader_charge_e": 0.93, "gap_on_a_mesh_that_misses_the_band_edges_eV": 2.01}}, {"height_ang": -3.77, "segregation_energy_eV": {"r2SCAN": -0.002}, "r2SCAN": {"without_the_guest": {"neighbours_ang": "2 O at 1.969, 2 O at 1.976", "bader_charge_e": 1.29}, "neighbours_ang": "2 O at 2.226, 2 O at 2.235", "move_off_the_site_ang": 0.04, "bader_charge_e": 0.92, "gap_on_a_mesh_that_misses_the_band_edges_eV": 2.0}}, {"height_ang": -4.7, "segregation_energy_eV": {"r2SCAN": 0.003}, "r2SCAN": {"without_the_guest": {"neighbours_ang": "3 O at 1.970, 1 O at 1.979", "bader_charge_e": 1.29}, "neighbours_ang": "3 O at 2.225, 1 O at 2.241", "move_off_the_site_ang": 0.03, "bader_charge_e": 0.92, "gap_on_a_mesh_that_misses_the_band_edges_eV": 2.0}}, {"height_ang": -6.57, "segregation_energy_eV": {"r2SCAN": 0.0}, "r2SCAN": {"without_the_guest": {"neighbours_ang": "3 O at 1.970, 1 O at 1.978", "bader_charge_e": 1.29}, "neighbours_ang": "3 O at 2.226, 1 O at 2.239", "move_off_the_site_ang": 0.03, "bader_charge_e": 0.92, "gap_on_a_mesh_that_misses_the_band_edges_eV": 2.0}}, {"height_ang": -7.5, "role": "the reference", "stands_at_eV": 0.0, "r2SCAN": {"without_the_guest": {"neighbours_ang": "3 O at 1.970, 1 O at 1.979", "bader_charge_e": 1.29}, "neighbours_ang": "3 O at 2.226, 1 O at 2.240", "move_off_the_site_ang": 0.03, "bader_charge_e": 0.92, "gap_on_a_mesh_that_misses_the_band_edges_eV": 2.0}}], "relaxation_volume_at_the_reference_from_the_cell's_pressure_r2SCAN_ang3": 9.4, "clean_fault_r2SCAN": {"energy_mJ_per_m2": 167, "expansion_along_the_normal_ang": 0.059, "volume_for_each_site_ang3": 11.85}, "perfect_crystal_r2SCAN": {"space_group": "P6_3mc (186)", "unstrained_cell_to_which_the_indices_refer": {"a_ang": 3.236, "b_ang": 3.236, "c_ang": 5.212, "alpha": 90.0, "beta": 90.0, "gamma": 120.0}, "bulk_modulus_at_fixed_shape_and_sites_GPa": 150, "unstrained_gap_eV": 1.26}, "structures_r2SCAN": {"about": "The atoms are those nearest the guest, in Å from it, with z along the fault's normal.", "cell_ang": [[9.707, 0.0, 0.0], [0.0, 10.423, 0.0], [0.0, 0.0, 33.743]], "at_a_height_of_-0.99_ang": ["Hg 0.000 0.000 0.000", "O 0.003 -0.277 2.157", "O -1.797 0.522 -1.151", "O 1.800 0.521 -1.150", "O 0.002 -2.432 -0.003", "Zn 0.003 -2.282 1.936", "O 0.002 3.011 -0.111", "Zn -1.646 2.491 -1.046", "Zn 1.649 2.490 -1.046", "Zn -3.264 -0.179 -0.097", "Zn 3.268 -0.180 -0.097", "Zn -1.659 0.448 2.867", "Zn 1.665 0.448 2.867", "Zn -1.637 -0.211 -2.956", "Zn 1.641 -0.210 -2.955", "Zn -1.618 -2.818 -0.997", "Zn 1.623 -2.818 -0.997", "Zn 0.003 3.036 1.867"], "at_the_reference": ["Hg 0.000 0.000 0.000", "O 1.801 0.736 1.081", "O -0.001 0.737 -2.100", "O -1.802 0.736 1.081", "O 0.000 -2.240 0.014", "O 0.000 3.242 0.014", "Zn -0.001 -2.643 -1.906", "Zn 3.266 0.016 0.015", "Zn -3.267 0.016 0.015", "Zn 1.656 -2.644 0.981", "Zn -1.657 -2.644 0.981", "Zn -0.001 2.693 -1.884", "Zn 1.650 0.016 -2.852", "Zn -1.651 0.016 -2.852", "Zn 1.637 2.691 0.972", "Zn -1.638 2.691 0.972", "Zn 1.644 0.019 2.891", "Zn -1.645 0.019 2.890"]}, "run_times": ["r²SCAN relaxation of the perfect crystal, in the DFT code (4 atoms): 13 s on 8 vCPUs (AMD EPYC).", "a search of a boundary's structures on the learned potential PET-MAD (48 atoms): 48 s on 16 vCPUs (Intel Xeon).", "r²SCAN relaxation of a fault, with single points of it and of the perfect crystal, in the DFT code (48 atoms): 242 s on 16 vCPUs (AMD EPYC).", "a search of a guest's sites and forms on the learned potential PET-MAD (288 atoms): 171 s on 16 vCPUs (Intel Xeon).", "r²SCAN runs of the wide cell without a guest, in the DFT code, 2 runs (288 atoms): 27 to 182 s each on 16 vCPUs (AMD EPYC, Intel Xeon).", "r²SCAN relaxation and single point of a guest at one site, in the DFT code, 6 runs (288 atoms): 724 to 1,774 s each on 16 vCPUs (AMD EPYC, Intel Xeon).", "HSE06 single points on r²SCAN's structures, in the DFT code (288 atoms): 119 s on one H100.", "PBEsol search for the perfect crystal's volume, in the DFT code (4 atoms): 4 s on 8 vCPUs (AMD EPYC).", "PBEsol single points on r²SCAN's structures, in the DFT code, 3 runs (288 atoms): 302 to 905 s each on 16 vCPUs (AMD EPYC, Intel Xeon)."]}